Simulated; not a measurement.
{"material": "R-3 Ba₂BiSbO₆(01-12) on P4/nmm BaZrN₂(001)", "family": "junctions of semiconductors and insulators", "design": {"substrate": "BaZrN2", "film": "Ba2BiSbO6", "fit": 1}, "method": "One abrupt interface between two stoichiometric slabs in vacuum, at 0 K, with the film strained to the substrate. Indices are on the axes of each space group's standard setting. Each crystal was relaxed beforehand in r²SCAN+rVV10 in VASP. The learned potential PET-MAD ranked its faces and endings, and with D3 chose the arrangement, and but for magnetic metals and some other magnets set the film's thinning and inner displacements and each slab's far face, which DFT holds as they are. r²SCAN+rVV10 in our DFT code (PAW, 480 eV, dipole correction) relaxed up to 6 Å on each side of the interface, and the same atoms of each slab alone, for up to three pairs of endings. The values are those of the pair with the highest work of separation less the cost of its two cuts, which is the potential's less what the bare slabs gain in DFT. A further search with PET-MAD and D3 then tried Ba₂BiSbO₆(01-12) with further neutral cuts. Its best pair of endings was relaxed in the same way, with its next if that was within 0.5 J/m², unless the potential put them over 1.5 J/m² behind the first search's best. They're ranked against single points of the first search's leading pair on that build, whose relaxed bare substrate they use where they share it. In that ranking the cuts' costs are from the bare slabs' DFT energies. Any lead of under 0.4 J/m² then counts as a tie, as does one against a further pair that rests on the cost of a slab whose two faces are unlike. Band edges are those of the unstrained bulk crystals in HSE06, plus any spin–orbit shift, lined up by the atoms' potentials in each slab's middle, and followed to the interface along any field there. The spin–orbit shifts of Ba₂BiSbO₆ are HSE06's own, on that build. They're how far the whole zone's edges move, against the mean potential, when the coupling is turned on. The spin–orbit shifts of BaZrN₂ are from r²SCAN in VASP.", "check_against_measurements": {"summary": "The valence offsets were compared with published measurements on 103 pairs, whatever face was measured, and the conduction offsets on 40, many of them derived from measured gaps. They were 0.91 and 0.93 eV off (root mean square). Half of the valence offsets were within 0.38 eV, but 19 missed by over 1 eV, and the worst by 3.9 eV. Sorted afterwards, those with a face that is said to be made neutral by a partly filled plane, or with a warning of a field, did no better than predicting no change, and those with a gap of over 6 eV were about 1.2 eV off. The work and the dipole are unchecked. About a fifth of the library was added after this comparison: most of its magnets, ordered alloys and semimetals, every crystal of over 24 atoms, and those with Pr, Nd or a noble gas.", "properties": {"valence offset": {"bar": "missed, with a mean error in a change of 0.92 eV, against a bar of 0.35 and 1.76 for predicting no change", "least_change_taken_as_resolved": "0.95 eV"}, "conduction offset": {"bar": "missed, with a mean error in a change of 0.70 eV, against a bar of 0.35 and 1.42 for predicting no change", "least_change_taken_as_resolved": "0.95 eV"}}}, "warnings": ["Nothing tests how far the two crystals would react in time, or whether this interface could be grown. Other faces, endings or oxygen contents can give very different values."], "caution": "Some of these results are doubtful; see the notes after them.", "substrate": {"formula": "BaZrN2", "space_group": "P4/nmm", "lattice_lengths_A": [4.163, 4.163, 8.362], "face": "(001)", "cells_in_the_ending": 1, "outer_planes_before_relaxing": "BaN, Zr at 2.2 Å, N₂ at 2.9 Å", "on_the_relaxed_bare_face": "each element's outermost atom lies at a depth of 0.0 Å for Ba, 0.3 Å for N and 2.2 Å for Zr", "hse06_gap_eV": 1.98, "r2scan_rvv10_gap_without_spin_orbit_coupling_eV": 1.42, "spin_orbit_coupling_included": true, "bare_ionisation_energy_eV": 2.72, "bare_electron_affinity_eV": 0.73}, "film": {"formula": "Ba2BiSbO6", "space_group": "R-3", "lattice_lengths_A": [6.066, 6.066, 14.669], "face": "(01-12)", "cells_in_the_ending": 1, "outer_planes_before_relaxing": "BiSbO₂, O₂ at 0.4 Å, Ba₂O at 2.3 Å, O at 2.5 Å", "on_the_relaxed_bare_face": "each element's outermost atom lies at a depth of 0.0 Å for Bi, 0.2 Å for O, 0.4 Å for Sb and 2.2 Å for Ba", "note": "The lattice lengths are the unstrained crystal's, and the bare levels the strained film's.", "hse06_gap_eV": 2.59, "r2scan_rvv10_gap_without_spin_orbit_coupling_eV": 2.34, "spin_orbit_coupling_included": true, "bare_ionisation_energy_eV": 5.09, "bare_electron_affinity_eV": 2.5}, "fit": "1 cell of Ba₂BiSbO₆(01-12) on 2 of BaZrN₂(001), with [2-1-10] along [110], in 34.7 Å² and 98 atoms; the film is strained by −2.1% and −2.9% in the plane and +2.2% along its normal", "values": {"valence_offset_eV": 0.03, "conduction_offset_eV": 0.64, "work_of_separation_J_per_m2": 2.52, "shortest_distance_across_A": 2.18, "interface_dipole_eV": 2.4, "alignment": "between types I and II, as the two valence edges are nearly level"}, "standard_errors": {}, "definitions": {"valence_offset_eV": "The film's valence edge less the substrate's.", "conduction_offset_eV": "The film's conduction edge less the substrate's.", "work_of_separation_J_per_m2": "The energy to part the interface into two relaxed slabs, with the film still strained.", "shortest_distance_across_A": "The shortest distance between an atom of the substrate and one of the film.", "interface_dipole_eV": "How far joining raises the film's levels against the substrate's, from where a common vacuum level puts them."}, "search": ["the learned potential PET-MAD, with D3's dispersion, relaxed 32 placings of 2 pairs of endings in its first search and 32 more in its further one, and has a work of separation of 2.51 J/m² for the reported placing", "BaZrN₂ ends, before relaxing and in one cell of its face, in BaN, Zr at 2.2 Å, N₂ at 2.9 Å", "Ba₂BiSbO₆ ends, before relaxing and in one cell of its face, in BiSbO₂, O₂ at 0.4 Å, Ba₂O at 2.3 Å, O at 2.5 Å"], "other_endings": ["in the same functional, on the earlier build, with Ba₂BiSbO₆ ending in BaO, BiSbO₂ at 2.0 Å, O₂ at 2.3 Å (the cut goes through a plane of Ba₂O₂, and leaves it partly filled, with BaO), which ranks 1.94 J/m² behind: valence offset −0.84 eV, conduction offset −0.23 eV, dipole +0.06 eV and work of separation 0.85 J/m², with a bare ionisation energy of 3.61 eV for Ba₂BiSbO₆ and O–Ba nearest across (its joined cell's furthest atom, of O, moved 0.50 Å; less sure, for a slab that may have changed form)", "in the same functional, on the earlier build, with Ba₂BiSbO₆ ending in BaO, BiSbO₂ at 2.0 Å, O₂ at 2.3 Å (the cut goes through a plane of Ba₂O₂, and leaves it partly filled, with BaO), in a second arrangement of those planes, which ranks 1.94 J/m² behind: valence offset −0.82 eV, conduction offset −0.21 eV, dipole +0.04 eV and work of separation 0.84 J/m², with a bare ionisation energy of 3.58 eV for Ba₂BiSbO₆ and O–Ba nearest across (its joined cell's furthest atom, of O, moved 0.48 Å; less sure, for a slab that may have changed form)", "in the potential alone with Ba₂BiSbO₆ ending in Ba₂O, O at 0.3 Å, BiSbO₂ at 2.2 Å, O₂ at 2.5 Å, from a further search, which ranks 1.12 J/m² behind there; it didn't go on to DFT"], "bonding": "shortest distance across 2.18 Å (Sb–N, the film's atom first); contacts within 1.17 times their covalent radii and 0.7 Å of both atoms' shortest: Sb–N 2.9 per nm² at 2.18 Å, Bi–N 2.9 per nm² at 2.31 Å, O–Ba 23.1 per nm² at 2.60–3.21 Å", "structure": {"cell_A": [[4.163, 4.163, 0.0], [-4.163, 4.163, 0.0], [0.0, 0.0, 57.6]], "symbols": "Ba N Zr N N Zr N Ba Ba N Zr N N Zr N Ba Ba N Zr N N Zr N Ba Ba N Zr N N Zr N Ba Ba N Zr N N Zr N Ba Ba N Zr N N Zr N Ba O Ba Ba O O O Bi Sb O O O Ba Ba O O O Bi Sb O O O Ba Ba O O O Bi Sb O O O Ba Ba O O O Bi Sb O O O Ba Ba O O O Bi Sb O O", "substrate_atoms": 48, "positions_from_the_learned_potential_A": [[0.01, 2.08, 6.52], [-2.09, 4.16, 6.87], [-2.08, 4.16, 8.84], [0.0, 8.32, 9.58], [-2.08, 6.24, 9.58], [-0.0, 2.08, 10.3], [0.0, 2.08, 12.29], [-2.08, 4.16, 12.47], [0.0, 2.08, 15.02], [-2.08, 4.16, 15.2], [-2.08, 4.16, 17.19], [0.0, 0.0, 17.93], [2.08, 2.08, 17.93], [0.0, 2.08, 18.66], [0.0, 2.08, 20.65], [-2.08, 4.16, 20.83], [0.0, 2.08, 23.38], [-2.08, 4.16, 23.56], [-2.08, 4.17, 25.55], [0.0, 8.32, 26.28], [-2.07, 6.25, 26.28], [0.0, 2.08, 26.99], [-0.0, 2.09, 28.93], [-2.08, 4.16, 29.24], [0.01, 6.24, 6.52], [2.08, 4.16, 6.87], [2.08, 4.16, 8.84], [0.0, 4.16, 9.58], [2.08, 6.24, 9.58], [-0.0, 6.24, 10.3], [0.0, 6.24, 12.29], [2.08, 4.16, 12.47], [0.0, 6.24, 15.02], [2.08, 4.16, 15.2], [2.08, 4.16, 17.19], [0.0, 4.16, 17.93], [2.08, 6.24, 17.93], [0.0, 6.24, 18.66], [0.0, 6.24, 20.65], [2.08, 4.16, 20.83], [0.0, 6.24, 23.38], [2.08, 4.16, 23.56], [2.08, 4.16, 25.55], [0.0, 4.17, 26.28], [2.07, 6.24, 26.28], [0.0, 6.25, 27.05], [0.01, 6.25, 29.02], [2.08, 4.16, 29.24], [0.01, 2.29, 51.08], [-2.19, 4.41, 50.94], [1.91, 4.34, 50.94], [-0.17, 6.3, 50.89], [-2.35, 2.75, 48.97], [3.55, 4.15, 48.95], [-0.12, 2.24, 48.88], [-0.1, 6.4, 48.87], [0.42, 4.49, 48.81], [-2.01, 5.89, 48.79], [-0.02, 6.47, 46.85], [2.0, 4.3, 46.59], [-2.19, 4.3, 46.59], [-0.2, 2.07, 46.37], [1.86, 2.53, 44.55], [-0.43, 4.12, 44.51], [-0.07, 6.35, 44.4], [-0.07, 2.19, 44.4], [-3.88, 4.42, 44.3], [2.16, 6.0, 44.26], [0.06, 2.3, 42.39], [-2.13, 4.25, 42.23], [2.02, 4.25, 42.21], [-0.17, 6.2, 42.05], [-2.27, 2.5, 40.18], [3.77, 4.08, 40.14], [-0.04, 2.15, 40.04], [-0.04, 6.31, 40.04], [0.32, 4.38, 39.93], [-1.97, 5.96, 39.89], [0.09, 6.42, 38.02], [2.07, 4.21, 37.86], [-2.11, 4.22, 37.85], [-0.13, 2.0, 37.68], [1.93, 2.46, 35.81], [-0.36, 4.05, 35.77], [0.0, 6.28, 35.68], [-0.01, 2.1, 35.68], [-3.76, 4.33, 35.61], [2.22, 5.87, 35.59], [0.08, 2.18, 33.71], [-2.05, 4.17, 33.5], [2.08, 4.15, 33.5], [-0.03, 6.24, 33.24], [-2.24, 2.51, 31.25], [3.74, 4.01, 31.24], [0.0, 2.08, 31.23], [0.0, 6.25, 31.21], [0.42, 4.32, 31.23], [-1.93, 5.83, 31.22]], "relaxed_positions_A": [[0.01, 2.08, 6.52], [-2.09, 4.16, 6.87], [-2.08, 4.16, 8.84], [0.0, 8.32, 9.58], [-2.08, 6.24, 9.58], [0.0, 2.08, 10.3], [0.0, 2.08, 12.29], [-2.08, 4.16, 12.47], [0.0, 2.08, 15.02], [-2.08, 4.16, 15.2], [-2.08, 4.16, 17.19], [0.0, 0.0, 17.93], [2.08, 2.08, 17.93], [0.0, 2.08, 18.66], [0.0, 2.08, 20.65], [-2.08, 4.16, 20.83], [0.0, 2.08, 23.38], [-2.08, 4.16, 23.56], [-2.08, 4.16, 25.55], [0.0, 8.31, 26.28], [-2.07, 6.24, 26.28], [0.0, 2.08, 26.99], [-0.0, 2.08, 28.94], [-2.08, 4.16, 29.26], [0.01, 6.24, 6.52], [2.08, 4.16, 6.87], [2.08, 4.16, 8.84], [0.0, 4.16, 9.58], [2.08, 6.24, 9.58], [0.0, 6.24, 10.3], [0.0, 6.24, 12.29], [2.08, 4.16, 12.47], [0.0, 6.24, 15.02], [2.08, 4.16, 15.2], [2.08, 4.16, 17.19], [0.0, 4.16, 17.93], [2.08, 6.24, 17.93], [0.0, 6.24, 18.66], [0.0, 6.24, 20.65], [2.08, 4.16, 20.83], [0.0, 6.24, 23.38], [2.08, 4.16, 23.56], [2.08, 4.16, 25.55], [0.0, 4.17, 26.28], [2.07, 6.24, 26.28], [0.0, 6.24, 27.05], [0.01, 6.25, 29.05], [2.08, 4.16, 29.26], [0.01, 2.3, 51.09], [-2.19, 4.41, 50.95], [1.91, 4.34, 50.95], [-0.18, 6.3, 50.9], [-2.36, 2.75, 48.99], [3.55, 4.15, 48.96], [-0.12, 2.24, 48.9], [-0.1, 6.4, 48.89], [0.42, 4.49, 48.82], [-2.02, 5.89, 48.8], [-0.02, 6.47, 46.86], [2.0, 4.3, 46.61], [-2.19, 4.3, 46.6], [-0.2, 2.08, 46.39], [1.86, 2.54, 44.56], [-0.43, 4.12, 44.52], [-0.07, 6.35, 44.42], [-0.08, 2.19, 44.42], [-3.88, 4.42, 44.31], [2.15, 6.0, 44.27], [0.06, 2.3, 42.4], [-2.13, 4.25, 42.24], [2.02, 4.25, 42.23], [-0.17, 6.2, 42.06], [-2.27, 2.5, 40.19], [3.77, 4.09, 40.15], [-0.04, 2.15, 40.05], [-0.04, 6.32, 40.05], [0.32, 4.38, 39.95], [-1.97, 5.97, 39.9], [0.09, 6.43, 38.03], [2.06, 4.21, 37.87], [-2.11, 4.22, 37.86], [-0.14, 2.01, 37.7], [1.93, 2.46, 35.83], [-0.36, 4.05, 35.79], [-0.0, 6.28, 35.69], [-0.01, 2.11, 35.7], [-3.77, 4.33, 35.62], [2.22, 5.88, 35.6], [0.08, 2.19, 33.72], [-2.06, 4.17, 33.52], [2.08, 4.16, 33.51], [-0.03, 6.23, 33.25], [-2.24, 2.49, 31.28], [3.75, 4.01, 31.27], [0.0, 2.08, 31.25], [-0.0, 6.24, 31.23], [0.41, 4.32, 31.25], [-1.93, 5.84, 31.24]], "largest_force_eV_per_A": 0.049}, "notes_on_the_results": {"warnings": ["The slab of Ba₂BiSbO₆ carries a field, by which its levels are put 0.15 eV lower at the interface than in its middle. The values are less sure for that.", "In the joined cell, through much of the slab of Ba₂BiSbO₆, some distances between neighbours have changed by about 0.3 Å beyond any strain, so it may no longer have the structure that is named.", "The comparison with measurements was made on an earlier build than this pair's runs, and wasn't repeated on theirs.", "The comparison with measurements had no search of the whole zone, and took every spin–orbit shift from r²SCAN, so it doesn't test how the edges of Ba₂BiSbO₆ are found here."]}, "run_times": ["structure search with the learned potential PET-MAD and D3 (98 atoms): 302 s on 16 vCPUs (AMD EPYC).", "r²SCAN+rVV10 potentials and edges of a bulk crystal in our DFT code, 2 runs (8 to 10 atoms): 4 to 5 s each on 16 vCPUs (AMD EPYC).", "HSE06 band edges of a bulk crystal in our DFT code, 2 runs (8 to 10 atoms): 11 to 23 s each on 16 vCPUs (AMD EPYC, Intel Xeon).", "r²SCAN+rVV10 relaxation of a slab in our DFT code, 5 runs (48 to 98 atoms): 55 to 1,062 s each on 16 vCPUs (AMD EPYC, Intel Xeon).", "r²SCAN+rVV10 single point of a slab in our DFT code, 5 runs (48 to 98 atoms): 22 to 143 s each on 16 vCPUs (AMD EPYC, Intel Xeon).", "structure search with the learned potential PET-MAD and D3 (98 atoms): 220 s on 16 vCPUs (AMD EPYC).", "r²SCAN+rVV10 single point of a slab in our DFT code, 2 runs (98 atoms): 177 to 286 s each on 16 vCPUs (Intel Xeon).", "r²SCAN+rVV10 single point of a slab in our DFT code, 3 runs (48 to 50 atoms): 36 to 93 s each on 8 vCPUs (AMD EPYC, Intel Xeon).", "potentials and band edges of a bulk crystal in our DFT code, in r²SCAN+rVV10, 2 runs (8 to 10 atoms): 5 to 11 s each on 16 vCPUs (Intel Xeon).", "r²SCAN+rVV10 relaxation of a slab in our DFT code, 2 runs (50 to 98 atoms): 143 to 185 s each on 16 vCPUs (AMD EPYC, Intel Xeon).", "energies of bare slabs, with their faces cut and relaxed, in the learned potential PET-MAD with D3 (50 atoms): 51 s on 4 vCPUs (AMD EPYC).", "HSE06 band edges of BaZrN₂, at listed points and over the zone, in our DFT code (8 atoms): 10 s on 16 vCPUs (AMD EPYC).", "HSE06 band edges of Ba₂BiSbO₆, at listed points and over the zone, in our DFT code (10 atoms): 13 s on 16 vCPUs (AMD EPYC).", "HSE06 band edges of Ba₂BiSbO₆ over the zone, without and with spin–orbit coupling, each started from r²SCAN, in our DFT code (10 atoms): 150 s on 16 vCPUs (Intel Xeon)."]}